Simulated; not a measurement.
{"formula": "KGd(SO4)2", "space_group": "P-1", "property": "effective masses", "method": {"name": "r²SCAN without spin–orbit coupling or phonons, as the bare bands' conductivity masses, averaged over each edge's carriers at 300 K", "program": "The DFT code and BoltzTraP2 26.3.1"}, "notes": ["A carrier's mass is the harmonic mean over directions.", "The distance to the next band is the least at one k-point, among the states within 0.1 eV of the edge.", "A density-of-states mass is that of one band with both spins which would hold as many carriers.", "Spin–orbit coupling on its heavy atoms can change the masses markedly.", "The moments are held in their order, which a real crystal may have lost at 300 K. Another order, even of nearly the same energy, can halve or double a heavy mass.", "Values are capped at 50 mₑ. A heavier mass is only rough, and the interpolation's noise can make it far too light.", "Coordinates of k are in the reciprocal axes of the conventional cell.", "The remaining notes are on the crystal's structure and ground state.", "The gap in r²SCAN is typically 20 to 30% too narrow, by our tests.", "r²SCAN can choose the wrong magnetic order, or give one to a crystal that really has none."], "caution": "Some of these results are doubtful; see the notes after them.", "values": {"electron_mass_mₑ": "over 50", "electron_masses_by_direction_mₑ": {"at 8° from [10−1]": "over 50", "at 22° from [111]": "over 50", "at 23° from [1−10]": "over 50"}, "electron_density_of_states_mass_mₑ": 46, "effective_density_of_conduction_states_at_300_K_per_cm3": 7.8e+21, "conduction_bottom_at": "zone-boundary point k = (0.5, 0, −0.5)", "distance_to_the_next_conduction_band_of_its_spin_eV": 0.0, "distance_to_the_conduction_bottom_of_the_other_spin_eV": 1.61, "hole_mass_mₑ": 8.1, "hole_masses_by_direction_mₑ": {"at 2° from b": 3.2, "at 9° from [101]": 23, "at 23° from [10−1]": "over 50"}, "hole_density_of_states_mass_mₑ": 9.3, "effective_density_of_valence_states_at_300_K_per_cm3": 7.1e+20, "valence_top_at": "zone-boundary point k = (0, 0, 0.5)", "distance_to_the_next_valence_band_of_its_spin_eV": 0.02, "distance_to_the_valence_top_of_the_other_spin_eV": 0.0}, "structure": {"cell": {"a": 5.453, "b": 6.844, "c": 8.771, "alpha": 97.27, "beta": 92.52, "gamma": 89.27}, "sites": [["K", "2i", 0.2521, 0.338, 0.2999], ["Gd", "2i", 0.2108, 0.1939, 0.7759], ["S", "2i", 0.2553, 0.822, 0.434], ["S", "2i", 0.2628, 0.7228, 0.9476], ["O", "2i", 0.041, 0.6873, 0.4282], ["O", "2i", 0.1059, 0.677, 0.0711], ["O", "2i", 0.1876, 0.9652, 0.3265], ["O", "2i", 0.1729, 0.9051, 0.8904], ["O", "2i", 0.254, 0.5603, 0.8195], ["O", "2i", 0.3068, 0.9169, 0.5914], ["O", "2i", 0.4742, 0.7048, 0.3818], ["O", "2i", 0.48, 0.2503, 0.9919]], "relaxed_in": "r²SCAN", "starting_structure": "a guess, made by putting other elements into another crystal's structure, and relaxing or resizing it with learned potentials"}, "ground_state": {"method": "r²SCAN", "program": "dft", "energy_above_hull_meV_per_atom": 0, "magnetic_order": "ferromagnetic", "kind_of_order_is_decided_in_this_method": false}, "notes_on_the_results": {"notes": ["Electrons, whose edge lies at the zone-boundary point k = (0.5, 0, −0.5): 490 mₑ at 8° from [10−1], 740 at 22° from [111] and 1000 at 23° from [1−10], with a harmonic mean of 690. Their density-of-states mass, that of one band with both spins which would hold as many carriers as all their valleys do, is 45.8 mₑ. At the edge's own wavevector, the next band of its spin lies 0.02 eV higher. Among the states within 0.1 eV of the edge, that vertical distance falls to zero. The other spin's edge lies about 1.61 eV higher.", "Holes, whose edge lies at the zone-boundary point k = (0, 0, 0.5): 3.23 mₑ at 2° from b, 23.4 at 9° from [101] and 60 at 23° from [10−1], with a harmonic mean of 8.13. Their density-of-states mass, that of one band with both spins which would hold as many carriers as all their valleys do, is 9.26 mₑ. At the edge's own wavevector, the next band of its spin lies 0.15 eV lower. Among the states within 0.1 eV of the edge, that vertical distance falls to about 0.02 eV. The other spin's edge lies at about the same level.", "HSE06 puts the conduction bottom at zone-boundary point k = (0.5, 0, 0), so the electrons' masses may differ from these.", "The conduction bottom is probably gadolinium's empty 4f level, as it chiefly was in 161 of the 162 similar crystals with such heavy electrons whose edges we analysed. The electrons' masses then depend strongly on where that level falls, and in one repeat a second code's was nearly three times as heavy.", "A check of the slopes at some points suggests that the interpolation makes the electrons about 9% too heavy.", "The remaining notes are on the crystal's structure and ground state.", "The magnetic order is undecided, since the lowest states are too close to rank with confidence."], "on_the_method": {"known_error": "We have no test on magnets or on bands as narrow as its electrons' and holes', whose masses depend strongly on the functional, and whose real carriers often hop as small polarons."}}, "run_times": {"this_property": ["r²SCAN single point with band energies, 5 runs (24 atoms, 140 k-points, spin-polarised): from 43 s (bands at 82 k-points) to 3.0 min (bands at 320 k-points) on 16 vCPUs, summing to 7.6 min.", "BoltzTraP2, band interpolation and Boltzmann transport (24 atoms, 29 bands, 374 irreducible k-points): 15 s on 4 vCPUs (AMD EPYC).", "Together these used 2.0 vCPU-hours."]}}